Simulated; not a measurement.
{"material": "P6₃/mmc WS₂(0001) on Pm-3m PbTiO₃(100)", "family": "junctions of semiconductors and insulators", "design": {"substrate": "PbTiO3 Pm-3m", "film": "WS2", "fit": 1}, "method": "One abrupt interface between two stoichiometric slabs in vacuum, at 0 K, with the film strained to the substrate. Indices are on the axes of each space group's standard setting. Each crystal was relaxed beforehand in r²SCAN+rVV10 in VASP. The learned potential PET-MAD ranked its faces and endings, and with D3 chose the arrangement, and but for magnetic metals and some other magnets set the film's thinning and inner displacements and each slab's far face, which DFT holds as they are. r²SCAN+rVV10 in our DFT code (PAW, 480 eV, dipole correction) relaxed up to 6 Å on each side of the interface, and the same atoms of each slab alone, for up to three pairs of endings. The values are those of the pair with the highest work of separation less the cost of its two cuts, which is the potential's less what the bare slabs gain in DFT. Band edges are those of the unstrained bulk crystals in HSE06, plus any spin–orbit shift from r²SCAN in VASP, lined up by the atoms' potentials in each slab's middle, and followed to the interface along any field there.", "check_against_measurements": {"summary": "The valence offsets were compared with published measurements on 103 pairs, whatever face was measured, and the conduction offsets on 40, many of them derived from measured gaps. They were 0.91 and 0.93 eV off (root mean square). Half of the valence offsets were within 0.38 eV, but 19 missed by over 1 eV, and the worst by 3.9 eV. Sorted afterwards, those with a face that is said to be made neutral by a partly filled plane, or with a warning of a field, did no better than predicting no change, and those with a gap of over 6 eV were about 1.2 eV off. The work and the dipole are unchecked. About a fifth of the library was added after this comparison: most of its magnets, ordered alloys and semimetals, every crystal of over 24 atoms, and those with Pr, Nd or a noble gas.", "properties": {"valence offset": {"bar": "missed, with a mean error in a change of 0.92 eV, against a bar of 0.35 and 1.76 for predicting no change", "least_change_taken_as_resolved": "0.95 eV"}, "conduction offset": {"bar": "missed, with a mean error in a change of 0.70 eV, against a bar of 0.35 and 1.42 for predicting no change", "least_change_taken_as_resolved": "0.95 eV"}}}, "warnings": ["Nothing tests how far the two crystals would react in time, or whether this interface could be grown. Other faces, endings or oxygen contents can give very different values."], "substrate": {"formula": "PbTiO3", "space_group": "Pm-3m", "lattice_lengths_A": [3.93, 3.93, 3.93], "face": "(100)", "cells_in_the_ending": 1, "outer_planes_before_relaxing": "TiO₂, PbO at 2.0 Å", "on_the_relaxed_bare_face": "each element's outermost atom lies at a depth of 0.0 Å for O, 0.1 Å for Ti and 1.8 Å for Pb", "hse06_gap_eV": 2.71, "r2scan_rvv10_gap_without_spin_orbit_coupling_eV": 1.91, "spin_orbit_coupling_included": true, "bare_ionisation_energy_eV": 6.34, "bare_electron_affinity_eV": 3.63}, "film": {"formula": "WS2", "space_group": "P6_3/mmc", "lattice_lengths_A": [3.167, 3.167, 12.419], "face": "(0001)", "cells_in_the_ending": 1, "outer_planes_before_relaxing": "S, W at 1.6 Å", "on_the_relaxed_bare_face": "each element's outermost atom lies at a depth of 0.0 Å for S and 1.6 Å for W", "note": "The lattice lengths are the unstrained crystal's, and the bare levels the strained film's.", "hse06_gap_eV": 1.5, "r2scan_rvv10_gap_without_spin_orbit_coupling_eV": 1.11, "spin_orbit_coupling_included": true, "bare_ionisation_energy_eV": 5.42, "bare_electron_affinity_eV": 3.91}, "fit": "9 cells of WS₂(0001) on 5 of PbTiO₃(100), with [1-100] along [011], in 77.2 Å² and 233 atoms; the film is strained by +1.3% and −2.5% in the plane and +0.9% along its normal", "values": {"valence_offset_eV": 0.7, "conduction_offset_eV": -0.5, "work_of_separation_J_per_m2": 0.51, "shortest_distance_across_A": 2.88, "interface_dipole_eV": -0.22, "alignment": "straddling (type I), with the lower conduction edge in WS₂ and the higher valence edge in WS₂"}, "standard_errors": {}, "definitions": {"valence_offset_eV": "The film's valence edge less the substrate's.", "conduction_offset_eV": "The film's conduction edge less the substrate's.", "work_of_separation_J_per_m2": "The energy to part the interface into two relaxed slabs, with the film still strained.", "shortest_distance_across_A": "The shortest distance between an atom of the substrate and one of the film.", "interface_dipole_eV": "How far joining raises the film's levels against the substrate's, from where a common vacuum level puts them."}, "search": ["the learned potential PET-MAD, with D3's dispersion, relaxed 32 placings of 2 pairs of endings, and has a work of separation of 0.61 J/m² for this one", "PbTiO₃ ends, before relaxing and in one cell of its face, in TiO₂, PbO at 2.0 Å", "WS₂ ends, before relaxing and in one cell of its face, in S, W at 1.6 Å"], "other_endings": ["in the same DFT with PbTiO₃ ending in PbO, TiO₂ at 2.0 Å, which ranks 0.13 J/m² behind: valence offset −0.02 eV, conduction offset −1.22 eV, dipole +0.14 eV and work of separation 0.36 J/m², with a bare ionisation energy of 5.26 eV for PbTiO₃ and S–Pb nearest across (its joined cell's furthest atom, of Pb, moved 0.39 Å)"], "bonding": "shortest distance across 2.88 Å (S–Ti, the film's atom first); contacts within 1.17 times their covalent radii and 0.7 Å of both atoms' shortest: S–Ti 3.9 per nm² at 2.88–2.95 Å", "structure": {"cell_A": [[3.93, 3.93, 0.0], [-11.789, 7.859, 0.0], [0.0, 0.0, 56.0]], "symbols": "Pb O Ti O O Pb O Ti O O Pb O Ti O O Pb O Ti O O Pb O Ti O O Pb O Ti O O Pb O Ti O O Pb O Ti O O Pb O Ti O O Pb O Ti O O Pb O Ti O O Pb O Ti O O Pb O Ti O O Pb O Ti O O Pb O Ti O O Pb O Ti O O Pb O Ti O O Pb O Ti O O Pb O Ti O O Pb O Ti O O Pb O Ti O O Pb O Ti O O Pb O Ti O O Pb O Ti O O Pb O Ti O O S W S S W S S W S S W S S W S S W S S W S S W S S W S S W S S W S S W S S W S S W S S W S S W S S W S S W S S W S S W S S W S S W S S W S S W S S W S S W S S W S S W S S W S S W S S W S S W S S W S S W S S W S S W S", "substrate_atoms": 125, "positions_from_the_learned_potential_A": [[-7.42, 7.91, 6.92], [-6.03, 9.82, 6.91], [-5.77, 9.85, 8.78], [-7.9, 9.79, 8.83], [-6.02, 7.85, 8.79], [-7.65, 7.89, 10.84], [-5.98, 9.81, 10.81], [-5.89, 9.82, 12.77], [-7.86, 9.82, 12.77], [-5.89, 7.86, 12.77], [-7.86, 7.86, 14.73], [-5.89, 9.82, 14.73], [-5.89, 9.82, 16.7], [-7.86, 9.82, 16.7], [-5.89, 7.86, 16.7], [-7.86, 7.86, 18.66], [-5.89, 9.82, 18.66], [-5.96, 9.9, 20.6], [-7.83, 9.77, 20.6], [-5.85, 7.82, 20.6], [-7.97, 7.99, 22.71], [-5.83, 9.77, 22.58], [-5.98, 9.91, 24.44], [-7.8, 9.77, 24.51], [-5.84, 7.81, 24.5], [-3.49, 3.98, 6.92], [-2.1, 5.89, 6.91], [-1.84, 5.92, 8.78], [-3.97, 5.86, 8.83], [-2.09, 3.92, 8.79], [-3.72, 3.96, 10.84], [-2.05, 5.88, 10.81], [-1.96, 5.89, 12.77], [-3.93, 5.89, 12.77], [-1.96, 3.93, 12.77], [-3.93, 3.93, 14.73], [-1.96, 5.89, 14.73], [-1.96, 5.89, 16.7], [-3.93, 5.89, 16.7], [-1.96, 3.93, 16.7], [-3.93, 3.93, 18.66], [-1.96, 5.89, 18.66], [-2.03, 5.97, 20.6], [-3.89, 5.85, 20.6], [-1.92, 3.89, 20.61], [-4.04, 4.05, 22.73], [-1.91, 5.85, 22.6], [-2.05, 5.99, 24.45], [-3.88, 5.85, 24.54], [-1.92, 3.88, 24.51], [-3.49, 7.91, 6.92], [-6.03, 5.89, 6.91], [-5.77, 5.92, 8.78], [-7.9, 5.86, 8.83], [-2.09, 7.85, 8.79], [-3.72, 7.89, 10.84], [-5.98, 5.88, 10.81], [-5.89, 5.89, 12.77], [-7.86, 5.89, 12.77], [-1.96, 7.86, 12.77], [-3.93, 7.86, 14.73], [-5.89, 5.89, 14.73], [-5.89, 5.89, 16.7], [-7.86, 5.89, 16.7], [-1.96, 7.86, 16.7], [-3.93, 7.86, 18.66], [-5.89, 5.89, 18.66], [-5.96, 5.96, 20.59], [-7.82, 5.84, 20.6], [-1.91, 7.82, 20.59], [-4.05, 7.98, 22.72], [-5.84, 5.83, 22.59], [-5.98, 5.99, 24.43], [-7.81, 5.83, 24.51], [-1.91, 7.81, 24.55], [-11.35, 7.91, 6.92], [1.83, 1.96, 6.91], [-9.7, 9.85, 8.78], [-0.04, 1.93, 8.83], [-9.95, 7.85, 8.79], [-11.58, 7.89, 10.84], [1.88, 1.95, 10.81], [-9.82, 9.82, 12.77], [0.0, 1.96, 12.77], [-9.82, 7.86, 12.77], [0.0, 0.0, 14.73], [-9.82, 9.82, 14.73], [-9.82, 9.82, 16.7], [0.0, 1.96, 16.7], [-9.82, 7.86, 16.7], [0.0, 0.0, 18.66], [-9.82, 9.82, 18.66], [1.9, 2.04, 20.59], [0.03, 1.91, 20.59], [-9.78, 7.82, 20.6], [-0.11, 0.12, 22.75], [-9.78, 9.77, 22.6], [1.88, 2.05, 24.44], [0.05, 1.91, 24.55], [-9.78, 7.81, 24.52], [0.44, 3.98, 6.92], [-2.1, 1.96, 6.91], [-1.84, 1.99, 8.78], [-0.04, 5.86, 8.83], [1.84, 3.92, 8.79], [0.21, 3.96, 10.84], [-2.05, 1.95, 10.81], [-1.96, 1.96, 12.77], [-0.0, 5.89, 12.77], [1.96, 3.93, 12.77], [0.0, 3.93, 14.73], [-1.96, 1.96, 14.73], [-1.96, 1.96, 16.7], [-0.0, 5.89, 16.7], [1.96, 3.93, 16.7], [0.0, 3.93, 18.66], [-1.96, 1.96, 18.66], [-2.02, 2.04, 20.6], [0.04, 5.84, 20.61], [2.01, 3.89, 20.6], [-0.11, 4.07, 22.71], [-1.9, 1.9, 22.6], [-2.05, 2.06, 24.45], [0.05, 5.83, 24.51], [2.03, 3.88, 24.54], [1.95, 4.66, 49.09], [-0.23, 0.3, 47.52], [1.95, 4.66, 45.95], [-0.24, 0.29, 42.9], [1.94, 4.65, 41.33], [-0.24, 0.29, 39.76], [1.94, 4.65, 36.64], [-0.24, 0.29, 35.07], [1.94, 4.65, 33.5], [-0.25, 0.27, 30.45], [1.93, 4.63, 28.88], [-0.24, 0.28, 27.32], [-4.16, 2.92, 49.09], [-2.41, 2.49, 47.52], [-4.16, 2.92, 45.95], [-2.42, 2.47, 42.9], [-4.18, 2.9, 41.33], [-2.42, 2.47, 39.76], [-4.17, 2.91, 36.64], [-2.42, 2.48, 35.07], [-4.17, 2.91, 33.5], [-2.43, 2.47, 30.43], [-4.18, 2.89, 28.86], [-2.41, 2.44, 27.31], [-1.1, 3.79, 49.09], [0.65, 3.36, 47.52], [-1.11, 3.79, 45.95], [0.63, 3.34, 42.9], [-1.12, 3.77, 41.33], [0.63, 3.34, 39.76], [-1.12, 3.78, 36.64], [0.64, 3.35, 35.07], [-1.12, 3.78, 33.5], [0.62, 3.34, 30.44], [-1.13, 3.77, 28.86], [0.63, 3.34, 27.32], [-6.34, 5.1, 49.09], [-4.59, 4.67, 47.52], [-6.35, 5.1, 45.95], [-4.61, 4.65, 42.9], [-6.36, 5.08, 41.33], [-4.61, 4.65, 39.76], [-6.36, 5.09, 36.64], [-4.6, 4.66, 35.07], [-6.36, 5.09, 33.5], [-4.61, 4.64, 30.44], [-6.37, 5.07, 28.89], [-4.61, 4.65, 27.32], [-3.29, 5.97, 49.09], [-1.54, 5.54, 47.52], [-3.29, 5.97, 45.95], [-1.55, 5.53, 42.9], [-3.3, 5.96, 41.33], [-1.55, 5.53, 39.76], [-3.3, 5.96, 36.64], [-1.55, 5.53, 35.07], [-3.3, 5.96, 33.5], [-1.55, 5.52, 30.43], [-3.32, 5.95, 28.88], [-1.57, 5.53, 27.3], [-8.53, 7.28, 49.09], [-6.78, 6.85, 47.52], [-8.53, 7.28, 45.95], [-6.79, 6.84, 42.9], [-8.54, 7.27, 41.33], [-6.79, 6.84, 39.76], [-8.54, 7.27, 36.64], [-6.79, 6.84, 35.07], [-8.54, 7.27, 33.5], [-6.8, 6.83, 30.43], [-8.55, 7.26, 28.85], [-6.78, 6.81, 27.31], [-5.47, 8.16, 49.09], [-3.72, 7.72, 47.52], [-5.47, 8.16, 45.95], [-3.73, 7.71, 42.9], [-5.49, 8.14, 41.33], [-3.73, 7.71, 39.76], [-5.48, 8.15, 36.64], [-3.73, 7.72, 35.07], [-5.48, 8.14, 33.5], [-3.75, 7.7, 30.45], [-5.49, 8.13, 28.87], [-3.74, 7.7, 27.31], [1.08, 1.61, 49.09], [-8.96, 9.03, 47.52], [1.08, 1.61, 45.95], [-8.97, 9.02, 42.9], [1.06, 1.59, 41.33], [-8.97, 9.02, 39.76], [1.07, 1.6, 36.64], [-8.97, 9.02, 35.07], [1.07, 1.6, 33.5], [-8.97, 9.01, 30.43], [1.05, 1.58, 28.89], [-9.0, 9.04, 27.31], [-7.65, 10.34, 49.09], [-5.9, 9.91, 47.52], [-7.66, 10.34, 45.95], [-5.92, 9.89, 42.9], [-7.67, 10.32, 41.33], [-5.92, 9.89, 39.76], [-7.67, 10.33, 36.64], [-5.91, 9.9, 35.07], [-7.67, 10.33, 33.5], [-5.92, 9.89, 30.42], [-7.68, 10.32, 28.86], [-5.92, 9.88, 27.29]], "relaxed_positions_A": [[-7.42, 7.91, 6.92], [-6.03, 9.82, 6.91], [-5.77, 9.85, 8.78], [-7.9, 9.79, 8.83], [-6.02, 7.85, 8.79], [-7.65, 7.89, 10.84], [-5.98, 9.81, 10.81], [-5.89, 9.82, 12.77], [-7.86, 9.82, 12.77], [-5.89, 7.86, 12.77], [-7.86, 7.86, 14.73], [-5.89, 9.82, 14.73], [-5.89, 9.82, 16.7], [-7.86, 9.82, 16.7], [-5.89, 7.86, 16.7], [-7.86, 7.86, 18.66], [-5.89, 9.82, 18.66], [-5.96, 9.89, 20.59], [-7.82, 9.77, 20.61], [-5.85, 7.82, 20.61], [-7.95, 7.96, 22.72], [-5.84, 9.77, 22.6], [-5.96, 9.9, 24.44], [-7.8, 9.77, 24.53], [-5.83, 7.81, 24.53], [-3.49, 3.98, 6.92], [-2.1, 5.89, 6.91], [-1.84, 5.92, 8.78], [-3.97, 5.86, 8.83], [-2.09, 3.92, 8.79], [-3.72, 3.96, 10.84], [-2.05, 5.88, 10.81], [-1.96, 5.89, 12.77], [-3.93, 5.89, 12.77], [-1.96, 3.93, 12.77], [-3.93, 3.93, 14.73], [-1.96, 5.89, 14.73], [-1.96, 5.89, 16.7], [-3.93, 5.89, 16.7], [-1.96, 3.93, 16.7], [-3.93, 3.93, 18.66], [-1.96, 5.89, 18.66], [-2.03, 5.96, 20.59], [-3.89, 5.85, 20.61], [-1.92, 3.89, 20.62], [-4.02, 4.03, 22.74], [-1.92, 5.85, 22.61], [-2.03, 5.97, 24.45], [-3.87, 5.84, 24.56], [-1.9, 3.88, 24.53], [-3.49, 7.91, 6.92], [-6.03, 5.89, 6.91], [-5.77, 5.92, 8.78], [-7.9, 5.86, 8.83], [-2.09, 7.85, 8.79], [-3.72, 7.89, 10.84], [-5.98, 5.88, 10.81], [-5.89, 5.89, 12.77], [-7.86, 5.89, 12.77], [-1.96, 7.86, 12.77], [-3.93, 7.86, 14.73], [-5.89, 5.89, 14.73], [-5.89, 5.89, 16.7], [-7.86, 5.89, 16.7], [-1.96, 7.86, 16.7], [-3.93, 7.86, 18.66], [-5.89, 5.89, 18.66], [-5.96, 5.96, 20.58], [-7.82, 5.85, 20.61], [-1.92, 7.82, 20.6], [-4.03, 7.96, 22.73], [-5.84, 5.84, 22.61], [-5.97, 5.97, 24.43], [-7.81, 5.83, 24.54], [-1.9, 7.81, 24.57], [-11.35, 7.91, 6.92], [1.83, 1.96, 6.91], [-9.7, 9.85, 8.78], [-0.04, 1.93, 8.83], [-9.95, 7.85, 8.79], [-11.58, 7.89, 10.84], [1.88, 1.95, 10.81], [-9.82, 9.82, 12.77], [0.0, 1.96, 12.77], [-9.82, 7.86, 12.77], [0.0, 0.0, 14.73], [-9.82, 9.82, 14.73], [-9.82, 9.82, 16.7], [0.0, 1.96, 16.7], [-9.82, 7.86, 16.7], [0.0, 0.0, 18.66], [-9.82, 9.82, 18.66], [1.9, 2.03, 20.58], [0.04, 1.92, 20.6], [-9.78, 7.83, 20.61], [-0.09, 0.1, 22.75], [-9.78, 9.78, 22.61], [1.9, 2.04, 24.43], [0.06, 1.9, 24.57], [-9.77, 7.81, 24.54], [0.44, 3.98, 6.92], [-2.1, 1.96, 6.91], [-1.84, 1.99, 8.78], [-0.04, 5.86, 8.83], [1.84, 3.92, 8.79], [0.21, 3.96, 10.84], [-2.05, 1.95, 10.81], [-1.96, 1.96, 12.77], [0.0, 5.89, 12.77], [1.96, 3.93, 12.77], [0.0, 3.93, 14.73], [-1.96, 1.96, 14.73], [-1.96, 1.96, 16.7], [0.0, 5.89, 16.7], [1.96, 3.93, 16.7], [0.0, 3.93, 18.66], [-1.96, 1.96, 18.66], [-2.03, 2.03, 20.59], [0.04, 5.85, 20.62], [2.01, 3.89, 20.6], [-0.1, 4.04, 22.73], [-1.9, 1.91, 22.61], [-2.04, 2.04, 24.44], [0.05, 5.84, 24.53], [2.03, 3.88, 24.56], [1.92, 4.63, 49.18], [-0.26, 0.26, 47.61], [1.91, 4.62, 46.04], [-0.28, 0.25, 42.98], [1.9, 4.61, 41.42], [-0.28, 0.25, 39.85], [1.9, 4.61, 36.72], [-0.27, 0.25, 35.15], [1.9, 4.61, 33.58], [-0.26, 0.26, 30.48], [1.92, 4.61, 28.91], [-0.26, 0.26, 27.33], [-4.2, 2.88, 49.18], [-2.45, 2.45, 47.61], [-4.2, 2.88, 46.04], [-2.46, 2.43, 42.98], [-4.21, 2.86, 41.42], [-2.46, 2.43, 39.85], [-4.21, 2.87, 36.72], [-2.46, 2.44, 35.15], [-4.21, 2.87, 33.58], [-2.45, 2.45, 30.46], [-4.2, 2.88, 28.89], [-2.43, 2.43, 27.33], [-1.14, 3.75, 49.18], [0.61, 3.32, 47.61], [-1.14, 3.75, 46.04], [0.6, 3.31, 42.98], [-1.16, 3.74, 41.42], [0.6, 3.31, 39.85], [-1.15, 3.74, 36.72], [0.6, 3.31, 35.15], [-1.15, 3.74, 33.58], [0.6, 3.32, 30.48], [-1.14, 3.75, 28.89], [0.61, 3.32, 27.34], [-6.38, 5.06, 49.18], [-4.63, 4.63, 47.61], [-6.38, 5.06, 46.04], [-4.64, 4.62, 42.98], [-6.4, 5.05, 41.42], [-4.64, 4.62, 39.85], [-6.39, 5.05, 36.72], [-4.64, 4.62, 35.15], [-6.39, 5.05, 33.58], [-4.63, 4.62, 30.48], [-6.39, 5.05, 28.91], [-4.63, 4.63, 27.34], [-3.32, 5.93, 49.18], [-1.57, 5.5, 47.61], [-3.33, 5.93, 46.04], [-1.59, 5.49, 42.98], [-3.34, 5.92, 41.42], [-1.59, 5.49, 39.85], [-3.34, 5.92, 36.72], [-1.58, 5.49, 35.15], [-3.34, 5.92, 33.58], [-1.57, 5.5, 30.46], [-3.34, 5.94, 28.91], [-1.59, 5.51, 27.32], [-8.56, 7.24, 49.18], [-6.81, 6.81, 47.61], [-8.57, 7.24, 46.04], [-6.83, 6.8, 42.98], [-8.58, 7.23, 41.42], [-6.83, 6.8, 39.85], [-8.58, 7.23, 36.72], [-6.82, 6.8, 35.15], [-8.58, 7.23, 33.58], [-6.82, 6.81, 30.47], [-8.57, 7.24, 28.88], [-6.8, 6.8, 27.34], [-5.51, 8.12, 49.18], [-3.76, 7.69, 47.61], [-5.51, 8.12, 46.04], [-3.77, 7.67, 42.98], [-5.52, 8.1, 41.42], [-3.77, 7.67, 39.85], [-5.52, 8.11, 36.72], [-3.77, 7.68, 35.15], [-5.52, 8.11, 33.58], [-3.76, 7.68, 30.48], [-5.51, 8.11, 28.9], [-3.76, 7.69, 27.33], [1.04, 1.57, 49.18], [-9.0, 9.0, 47.61], [1.04, 1.57, 46.04], [-9.01, 8.98, 42.98], [1.03, 1.55, 41.42], [-9.01, 8.98, 39.85], [1.03, 1.56, 36.72], [-9.01, 8.99, 35.15], [1.03, 1.56, 33.58], [-9.0, 8.99, 30.46], [1.03, 1.56, 28.91], [-9.01, 9.01, 27.33], [-7.69, 10.3, 49.18], [-5.94, 9.87, 47.61], [-7.69, 10.3, 46.04], [-5.95, 9.85, 42.98], [-7.71, 10.29, 41.42], [-5.95, 9.86, 39.85], [-7.7, 10.29, 36.72], [-5.95, 9.86, 35.15], [-7.7, 10.29, 33.58], [-5.94, 9.87, 30.46], [-7.7, 10.3, 28.9], [-5.94, 9.86, 27.32]], "largest_force_eV_per_A": 0.014}, "run_times": ["structure search with the learned potential PET-MAD and D3 (233 atoms): 702 s on 16 vCPUs (AMD EPYC).", "r²SCAN+rVV10 potentials and edges of a bulk crystal in our DFT code, 2 runs (5 to 6 atoms): 7 s each on 16 vCPUs (AMD EPYC).", "HSE06 band edges of a bulk crystal in our DFT code, 2 runs (5 to 6 atoms): 5 to 10 s each on 16 vCPUs (AMD EPYC).", "r²SCAN+rVV10 relaxation of a slab in our DFT code, 5 runs (108 to 233 atoms): 51 to 1,596 s each on 16 vCPUs (AMD EPYC, Intel Xeon).", "r²SCAN+rVV10 single point of a slab in our DFT code, 5 runs (108 to 233 atoms): 67 to 340 s each on 16 vCPUs (AMD EPYC, Intel Xeon)."]}